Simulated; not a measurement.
{"material": "R-3m RbDyO₂(10-11) on P-4m2 Si₃Ge(210) [diamond structure (310)]", "family": "junctions of semiconductors and insulators", "design": {"substrate": "Si3Ge", "film": "RbDyO2", "fit": 1}, "method": "One abrupt interface between two stoichiometric slabs in vacuum, at 0 K, with the film strained to the substrate. Indices are on the axes of each space group's standard setting. Each crystal was relaxed beforehand in r²SCAN+rVV10 in VASP. The learned potential PET-MAD ranked its faces and endings, and with D3 chose the arrangement, and but for magnetic metals and some other magnets set the film's thinning and inner displacements and each slab's far face, which DFT holds as they are. r²SCAN+rVV10 in our DFT code (PAW, 480 eV, dipole correction) relaxed up to 6 Å on each side of the interface, and the same atoms of each slab alone, for up to three pairs of endings. The values are those of the pair with the highest work of separation less the cost of its two cuts, which is the potential's less what the bare slabs gain in DFT. Band edges are those of the unstrained bulk crystals in HSE06, plus any spin–orbit shift from r²SCAN in VASP, lined up by the atoms' potentials in each slab's middle, and followed to the interface along any field there.", "check_against_measurements": {"summary": "The valence offsets were compared with published measurements on 103 pairs, whatever face was measured, and the conduction offsets on 40, many of them derived from measured gaps. They were 0.91 and 0.93 eV off (root mean square). Half of the valence offsets were within 0.38 eV, but 19 missed by over 1 eV, and the worst by 3.9 eV. Sorted afterwards, those with a face that is said to be made neutral by a partly filled plane, or with a warning of a field, did no better than predicting no change, and those with a gap of over 6 eV were about 1.2 eV off. The work and the dipole are unchecked. About a fifth of the library was added after this comparison: most of its magnets, ordered alloys and semimetals, every crystal of over 24 atoms, and those with Pr, Nd or a noble gas.", "properties": {"valence offset": {"bar": "missed, with a mean error in a change of 0.92 eV, against a bar of 0.35 and 1.76 for predicting no change", "least_change_taken_as_resolved": "0.95 eV"}, "conduction offset": {"bar": "missed, with a mean error in a change of 0.70 eV, against a bar of 0.35 and 1.42 for predicting no change", "least_change_taken_as_resolved": "0.95 eV"}}}, "known_limit": "Where our DFT code holds a lanthanide's 4f shell in the core, it uses pslibrary's PAW files with an added f projector. That projector was set by agreement with VASP, so a repeat in VASP isn't wholly independent.", "warnings": ["Under this face, Si₃Ge's ordered cell has planes with unlike shares of Si and Ge, where a random alloy's are alike. So its bare levels and the values belong to this ordering and ending, and needn't be the alloy's.", "The 4f electrons of Dy are held in the core, as for a trivalent atom, by pslibrary's PAW files with an added f projector that was set by agreement with VASP.", "Si₃Ge is a small ordered cell, which stands for a crystal whose mixed atoms are usually disordered. Its gap and band edges may differ from a random one's by a few tenths of an eV.", "Nothing tests how far the two crystals would react in time, or whether this interface could be grown. Other faces, endings or oxygen contents can give very different values."], "caution": "Some of these results are doubtful; see the notes after them.", "substrate": {"formula": "Si3Ge", "space_group": "P-4m2", "lattice_lengths_A": [3.868, 3.868, 5.496], "face": "(210)", "cells_in_the_ending": 1, "outer_planes_before_relaxing": "Si, SiGe at 0.9 Å, Si₂ at 1.7 Å, SiGe at 2.6 Å (the cut goes through a plane of Si₂, and leaves it partly filled, with Si)", "on_the_relaxed_bare_face": "each element's outermost atom lies at a depth of 0.0 Å for Ge and 0.2 Å for Si", "hse06_gap_eV": 0.82, "r2scan_rvv10_gap_without_spin_orbit_coupling_eV": 0.47, "spin_orbit_coupling_included": true, "bare_ionisation_energy_eV": 5.24, "bare_electron_affinity_eV": 4.42}, "film": {"formula": "RbDyO2", "space_group": "R-3m", "lattice_lengths_A": [3.466, 3.466, 19.428], "face": "(10-11)", "cells_in_the_ending": 2, "outer_planes_before_relaxing": "Rb, O₂ at 0.7 Å, Dy₂ at 1.5 Å, O₂ at 2.3 Å", "on_the_relaxed_bare_face": "each element's outermost atom lies at a depth of 0.0 Å for Rb, 1.5 Å for O and 2.3 Å for Dy", "note": "The lattice lengths are the unstrained crystal's, and the bare levels the strained film's.", "hse06_gap_eV": 5.04, "r2scan_rvv10_gap_without_spin_orbit_coupling_eV": 4.04, "spin_orbit_coupling_included": true, "bare_ionisation_energy_eV": 3.88, "bare_electron_affinity_eV": -1.15}, "fit": "4 cells of RbDyO₂(10-11) on 2 of Si₃Ge(210), with [2-31-1] along [1-20], in 95.1 Å² and 228 atoms; the film is strained by +3.9% and +0.7% in the plane and −0.9% along its normal", "values": {"valence_offset_eV": -2.94, "conduction_offset_eV": 1.27, "work_of_separation_J_per_m2": 1.32, "shortest_distance_across_A": 1.68, "interface_dipole_eV": -4.3, "alignment": "straddling (type I), with the lower conduction edge in Si₃Ge and the higher valence edge in Si₃Ge"}, "standard_errors": {}, "definitions": {"valence_offset_eV": "The film's valence edge less the substrate's.", "conduction_offset_eV": "The film's conduction edge less the substrate's.", "work_of_separation_J_per_m2": "The energy to part the interface into two relaxed slabs, with the film still strained.", "shortest_distance_across_A": "The shortest distance between an atom of the substrate and one of the film.", "interface_dipole_eV": "How far joining raises the film's levels against the substrate's, from where a common vacuum level puts them."}, "search": ["the learned potential PET-MAD, with D3's dispersion, relaxed 32 placings, and has a work of separation of 1.30 J/m² for this one", "Si₃Ge ends, before relaxing and in one cell of its face, in Si, SiGe at 0.9 Å, Si₂ at 1.7 Å, SiGe at 2.6 Å (the cut goes through a plane of Si₂, and leaves it partly filled, with Si)", "RbDyO₂(10-11) is made neutral by a partly filled outer plane, and ends, before relaxing and in 2 cells of its face, in Rb, O₂ at 0.7 Å, Dy₂ at 1.5 Å, O₂ at 2.3 Å", "Si₃Ge's indices are on its ordered cell's axes, and its (210) is the (310) face of its parent diamond structure", "the far face of Si₃Ge, away from the interface, is capped with hydrogen, which the count of atoms includes", "the potential has no spin, and was given Y in place of Dy"], "other_endings": [], "bonding": "shortest distance across 1.68 Å (O–Si, the film's atom first); contacts within 1.17 times their covalent radii and 0.7 Å of both atoms' shortest: O–Si 2.1 per nm² at 1.68–1.69 Å, O–Ge 1.1 per nm² at 1.88 Å, Rb–Si 11.6 per nm² at 3.13–3.87 Å, Rb–Ge 2.1 per nm² at 3.19–3.29 Å, Dy–Ge 2.1 per nm² at 3.38–3.49 Å, Dy–Si 2.1 per nm² at 3.39–3.48 Å", "structure": {"cell_A": [[0.0, 8.649, 0.0], [-10.992, 0.0, 0.0], [0.0, 0.0, 60.48]], "symbols": "Si Ge Si Si Si Ge Si Si Si Ge Si Si Si Ge Si Si Si Ge Si Si Si Ge Si Si Si Ge Si Si Si Ge Si Si Si Ge Si Si Si Ge Si Si Si Ge Si Si Si Ge Si Si Si Ge Si Si H H H H H H Si Ge Si Si Si Ge Si Si Si Ge Si Si Si Ge Si Si Si Ge Si Si Si Ge Si Si Si Ge Si Si Si Ge Si Si Si Ge Si Si Si Ge Si Si Si Ge Si Si Si Ge Si Si Si Ge Si Si H H H H H H Rb O O Dy Dy O O Rb Rb O O Dy Dy O O Rb Rb O O Dy Dy O O Rb Rb O O Dy Dy O O Rb Rb O O Dy Dy O O Rb Rb O O Dy Dy O O Rb Rb O O Dy Dy O O Rb Rb O O Dy Dy O O Rb Rb O O Dy Dy O O Rb Rb O O Dy Dy O O Rb Rb O O Dy Dy O O Rb Rb O O Dy Dy O O Rb Rb O O Dy Dy O O Rb Rb O O Dy Dy O O Rb", "substrate_atoms": 116, "positions_from_the_learned_potential_A": [[-2.5, 4.6, 8.49], [-5.39, 1.83, 9.35], [-4.1, 6.06, 9.39], [-2.81, 7.75, 10.32], [-1.4, 3.45, 10.22], [-5.5, 5.16, 11.1], [-4.1, 0.88, 11.11], [-2.75, 2.6, 11.96], [-1.4, 6.9, 11.98], [-5.51, 0.0, 12.83], [-4.08, 4.33, 12.83], [-2.74, 6.05, 13.71], [-1.41, 1.73, 13.7], [-5.5, 3.46, 14.56], [-4.09, 7.78, 14.56], [-2.75, 0.86, 15.43], [-1.4, 5.19, 15.43], [-5.5, 6.92, 16.29], [-4.09, 2.59, 16.29], [-2.75, 4.32, 17.16], [-1.4, 0.0, 17.16], [-5.5, 1.73, 18.02], [-4.09, 6.05, 18.02], [-2.75, 7.78, 18.89], [-1.4, 3.46, 18.89], [-5.5, 5.19, 19.75], [-4.09, 0.86, 19.75], [-2.75, 2.59, 20.62], [-1.4, 6.92, 20.62], [-5.5, 0.0, 21.48], [-4.09, 4.32, 21.48], [-2.75, 6.05, 22.35], [-1.4, 1.73, 22.35], [-5.5, 3.46, 23.21], [-4.09, 7.78, 23.21], [-2.75, 0.86, 24.08], [-1.4, 5.19, 24.08], [-5.5, 6.92, 24.94], [-4.09, 2.59, 24.94], [-2.76, 4.35, 25.76], [-1.44, 8.63, 25.8], [-5.5, 1.74, 26.74], [-4.11, 6.08, 26.67], [-2.8, 7.83, 27.55], [-1.34, 3.47, 27.38], [-5.35, 5.13, 28.52], [-4.08, 0.98, 28.53], [-2.74, 2.93, 29.12], [-1.7, 6.69, 29.27], [-5.51, 0.11, 30.36], [-3.44, 5.1, 30.13], [-1.16, 2.04, 30.56], [-1.47, 5.46, 7.85], [-3.02, 3.71, 7.42], [-6.07, 0.76, 8.5], [-4.45, 2.55, 8.39], [-4.95, 6.64, 8.31], [-1.96, 8.23, 9.19], [-8.0, 4.6, 8.49], [-10.89, 1.83, 9.35], [-9.6, 6.06, 9.39], [-8.3, 7.75, 10.32], [-6.9, 3.45, 10.22], [-0.0, 5.16, 11.1], [-9.6, 0.88, 11.11], [-8.24, 2.6, 11.96], [-6.89, 6.9, 11.98], [-0.01, 0.0, 12.83], [-9.58, 4.33, 12.83], [-8.24, 6.05, 13.71], [-6.91, 1.73, 13.7], [0.0, 3.46, 14.56], [-9.59, 7.78, 14.56], [-8.24, 0.86, 15.43], [-6.9, 5.19, 15.43], [0.0, 6.92, 16.29], [-9.59, 2.59, 16.29], [-8.24, 4.32, 17.16], [-6.9, 0.0, 17.16], [0.0, 1.73, 18.02], [-9.59, 6.05, 18.02], [-8.24, 7.78, 18.89], [-6.9, 3.46, 18.89], [0.0, 5.19, 19.75], [-9.59, 0.86, 19.75], [-8.24, 2.59, 20.62], [-6.9, 6.92, 20.62], [0.0, 0.0, 21.48], [-9.59, 4.32, 21.48], [-8.24, 6.05, 22.35], [-6.9, 1.73, 22.35], [0.0, 3.46, 23.21], [-9.59, 7.78, 23.21], [-8.24, 0.86, 24.08], [-6.9, 5.19, 24.08], [0.0, 6.92, 24.94], [-9.59, 2.59, 24.94], [-8.22, 4.31, 25.85], [-6.89, 0.03, 25.79], [-10.99, 1.66, 26.63], [-9.59, 6.0, 26.74], [-8.22, 7.77, 27.48], [-6.95, 3.43, 27.67], [-0.03, 5.1, 28.5], [-9.73, 0.67, 28.42], [-8.34, 2.35, 29.33], [-6.32, 7.22, 28.74], [-0.23, 8.52, 30.23], [-10.18, 3.51, 30.32], [-7.39, 1.35, 31.19], [-6.97, 5.46, 7.85], [-8.51, 3.71, 7.42], [-0.57, 0.76, 8.5], [-9.94, 2.55, 8.39], [-10.45, 6.64, 8.31], [-7.45, 8.23, 9.19], [-4.6, 0.06, 53.06], [-4.03, 2.06, 51.36], [-1.19, 4.32, 51.38], [-8.74, 8.3, 50.53], [-0.55, 6.23, 50.45], [-2.78, 6.19, 49.79], [-10.97, 8.37, 49.78], [-2.76, 0.42, 49.41], [-0.01, 2.55, 49.48], [-2.81, 3.44, 48.46], [-5.58, 1.31, 48.42], [-2.28, 5.59, 47.65], [-10.51, 7.76, 47.64], [-1.69, 7.68, 46.86], [-9.93, 1.19, 46.85], [-1.73, 1.98, 46.19], [-4.48, 8.47, 46.19], [-1.75, 4.92, 45.52], [-4.5, 2.76, 45.52], [-1.18, 7.04, 44.72], [-9.43, 0.55, 44.72], [-0.62, 0.51, 43.92], [-3.36, 6.99, 43.92], [-0.64, 3.44, 43.25], [-3.39, 1.28, 43.25], [-0.67, 6.38, 42.58], [-8.91, 8.54, 42.58], [-0.1, 8.5, 41.78], [-2.85, 6.33, 41.78], [-10.52, 1.97, 40.98], [-2.28, 8.45, 40.98], [-5.05, 0.57, 40.31], [-2.3, 2.74, 40.31], [-10.58, 7.84, 39.64], [-2.33, 5.68, 39.64], [-10.0, 1.31, 38.84], [-1.76, 7.79, 38.84], [-3.94, 7.75, 38.04], [-1.19, 1.26, 38.04], [-3.97, 2.03, 37.37], [-1.22, 4.2, 37.37], [-9.52, 0.63, 36.72], [-1.26, 7.15, 36.69], [-3.4, 7.05, 35.88], [-0.66, 0.55, 35.92], [-2.84, 0.51, 34.91], [-0.07, 2.62, 34.98], [-2.68, 3.59, 34.31], [-5.73, 1.16, 34.31], [-2.83, 6.47, 33.73], [-0.18, 8.53, 33.79], [-2.26, 8.41, 32.94], [-10.37, 1.78, 33.06], [-1.62, 2.01, 32.18], [-4.45, 8.26, 31.84], [-4.37, 2.63, 31.77], [-10.1, 4.38, 53.06], [-9.52, 6.38, 51.36], [-6.69, 8.64, 51.38], [-3.24, 3.98, 50.53], [-6.05, 1.9, 50.45], [-8.27, 1.87, 49.79], [-5.47, 4.04, 49.78], [-8.25, 4.75, 49.41], [-5.5, 6.87, 49.48], [-8.31, 7.77, 48.46], [-0.08, 5.63, 48.42], [-7.78, 1.26, 47.65], [-5.02, 3.43, 47.64], [-7.19, 3.35, 46.86], [-4.44, 5.51, 46.85], [-7.22, 6.3, 46.19], [-9.97, 4.14, 46.19], [-7.25, 0.59, 45.52], [-10.0, 7.08, 45.52], [-6.68, 2.71, 44.72], [-3.93, 4.87, 44.72], [-6.11, 4.83, 43.92], [-8.86, 2.67, 43.92], [-6.14, 7.76, 43.25], [-8.89, 5.6, 43.25], [-6.16, 2.05, 42.58], [-3.42, 4.22, 42.58], [-5.59, 4.17, 41.78], [-8.34, 2.01, 41.78], [-5.03, 6.29, 40.98], [-7.77, 4.13, 40.98], [-10.55, 4.9, 40.31], [-7.8, 7.06, 40.31], [-5.08, 3.51, 39.64], [-7.83, 1.35, 39.64], [-4.51, 5.63, 38.84], [-7.26, 3.47, 38.84], [-9.44, 3.43, 38.04], [-6.69, 5.59, 38.04], [-9.46, 6.36, 37.37], [-6.71, 8.52, 37.37], [-3.96, 4.98, 36.7], [-6.73, 2.8, 36.72], [-8.92, 2.75, 35.95], [-6.12, 4.87, 35.91], [-8.28, 4.77, 35.02], [-5.52, 6.94, 34.99], [-8.28, 7.69, 34.1], [-0.05, 5.66, 33.73], [-8.44, 2.03, 33.96], [-5.51, 4.11, 33.82], [-7.63, 4.0, 33.04], [-5.02, 6.21, 32.89], [-7.06, 5.94, 32.36], [-9.77, 3.95, 31.88], [-8.8, 6.5, 30.59]], "relaxed_positions_A": [[-2.5, 4.6, 8.49], [-5.39, 1.83, 9.35], [-4.1, 6.06, 9.39], [-2.81, 7.75, 10.32], [-1.4, 3.45, 10.22], [-5.5, 5.16, 11.1], [-4.1, 0.88, 11.11], [-2.75, 2.6, 11.96], [-1.4, 6.9, 11.98], [-5.51, 0.0, 12.83], [-4.08, 4.33, 12.83], [-2.74, 6.05, 13.71], [-1.41, 1.73, 13.7], [-5.5, 3.46, 14.56], [-4.09, 7.78, 14.56], [-2.75, 0.86, 15.43], [-1.4, 5.19, 15.43], [-5.5, 6.92, 16.29], [-4.09, 2.59, 16.29], [-2.75, 4.32, 17.16], [-1.4, 0.0, 17.16], [-5.5, 1.73, 18.02], [-4.09, 6.05, 18.02], [-2.75, 7.78, 18.89], [-1.4, 3.46, 18.89], [-5.5, 5.19, 19.75], [-4.09, 0.86, 19.75], [-2.75, 2.59, 20.62], [-1.4, 6.92, 20.62], [-5.5, 0.0, 21.48], [-4.09, 4.32, 21.48], [-2.75, 6.05, 22.35], [-1.4, 1.73, 22.35], [-5.5, 3.46, 23.21], [-4.09, 7.78, 23.21], [-2.75, 0.86, 24.08], [-1.4, 5.19, 24.08], [-5.5, 6.92, 24.94], [-4.09, 2.59, 24.94], [-2.78, 4.38, 25.77], [-1.42, 8.63, 25.79], [-5.48, 1.73, 26.74], [-4.15, 6.12, 26.71], [-2.76, 7.84, 27.54], [-1.32, 3.48, 27.36], [-5.35, 5.1, 28.6], [-3.97, 1.04, 28.51], [-2.68, 2.98, 29.13], [-1.64, 6.69, 29.24], [-5.36, 0.13, 30.28], [-3.37, 5.12, 30.13], [-1.14, 2.0, 30.55], [-1.47, 5.46, 7.85], [-3.02, 3.71, 7.42], [-6.07, 0.76, 8.5], [-4.45, 2.55, 8.39], [-4.95, 6.64, 8.31], [-1.96, 8.23, 9.19], [-8.0, 4.6, 8.49], [-10.89, 1.83, 9.35], [-9.6, 6.06, 9.39], [-8.3, 7.75, 10.32], [-6.9, 3.45, 10.22], [-0.0, 5.16, 11.1], [-9.6, 0.88, 11.11], [-8.24, 2.6, 11.96], [-6.89, 6.9, 11.98], [-0.01, 0.0, 12.83], [-9.58, 4.33, 12.83], [-8.24, 6.05, 13.71], [-6.91, 1.73, 13.7], [0.0, 3.46, 14.56], [-9.59, 7.78, 14.56], [-8.24, 0.86, 15.43], [-6.9, 5.19, 15.43], [0.0, 6.92, 16.29], [-9.59, 2.59, 16.29], [-8.24, 4.32, 17.16], [-6.9, 0.0, 17.16], [0.0, 1.73, 18.02], [-9.59, 6.05, 18.02], [-8.24, 7.78, 18.89], [-6.9, 3.46, 18.89], [0.0, 5.19, 19.75], [-9.59, 0.86, 19.75], [-8.24, 2.59, 20.62], [-6.9, 6.92, 20.62], [0.0, 0.0, 21.48], [-9.59, 4.32, 21.48], [-8.24, 6.05, 22.35], [-6.9, 1.73, 22.35], [0.0, 3.46, 23.21], [-9.59, 7.78, 23.21], [-8.24, 0.86, 24.08], [-6.9, 5.19, 24.08], [0.0, 6.92, 24.94], [-9.59, 2.59, 24.94], [-8.2, 4.29, 25.86], [-6.87, 0.04, 25.77], [-10.97, 1.66, 26.64], [-9.56, 6.0, 26.73], [-8.21, 7.79, 27.46], [-6.91, 3.42, 27.67], [0.01, 5.07, 28.49], [-9.72, 0.69, 28.43], [-8.28, 2.33, 29.33], [-6.26, 7.25, 28.67], [-0.19, 8.47, 30.28], [-10.16, 3.46, 30.3], [-7.38, 1.13, 31.13], [-6.97, 5.46, 7.85], [-8.51, 3.71, 7.42], [-0.57, 0.76, 8.5], [-9.94, 2.55, 8.39], [-10.45, 6.64, 8.31], [-7.45, 8.23, 9.19], [-4.61, 0.08, 53.01], [-4.03, 2.08, 51.31], [-1.2, 4.33, 51.33], [-8.74, 8.32, 50.49], [-0.56, 6.25, 50.4], [-2.78, 6.21, 49.74], [-10.97, 8.39, 49.73], [-2.76, 0.44, 49.36], [-0.01, 2.56, 49.43], [-2.81, 3.46, 48.42], [-5.58, 1.32, 48.38], [-2.29, 5.6, 47.6], [-10.52, 7.77, 47.6], [-1.69, 7.7, 46.81], [-9.94, 1.21, 46.8], [-1.73, 2.0, 46.15], [-4.48, 8.48, 46.15], [-1.76, 4.94, 45.47], [-4.51, 2.77, 45.47], [-1.19, 7.05, 44.68], [-9.43, 0.57, 44.68], [-0.62, 0.52, 43.88], [-3.37, 7.01, 43.88], [-0.65, 3.46, 43.21], [-3.39, 1.29, 43.21], [-0.67, 6.4, 42.53], [-8.92, 8.56, 42.53], [-0.1, 8.51, 41.74], [-2.85, 6.35, 41.74], [-10.53, 1.98, 40.94], [-2.28, 8.47, 40.94], [-5.06, 0.59, 40.27], [-2.31, 2.75, 40.27], [-10.58, 7.85, 39.59], [-2.33, 5.69, 39.59], [-10.01, 1.32, 38.79], [-1.76, 7.81, 38.79], [-3.94, 7.77, 38.0], [-1.2, 1.28, 38.0], [-3.97, 2.05, 37.33], [-1.22, 4.21, 37.33], [-9.51, 0.65, 36.68], [-1.26, 7.16, 36.67], [-3.4, 7.07, 35.85], [-0.66, 0.57, 35.9], [-2.85, 0.53, 34.91], [-0.06, 2.64, 34.96], [-2.69, 3.61, 34.29], [-5.74, 1.18, 34.31], [-2.83, 6.49, 33.74], [-0.19, 8.55, 33.8], [-2.27, 8.45, 32.95], [-10.39, 1.81, 33.04], [-1.62, 2.01, 32.17], [-4.38, 8.24, 31.79], [-4.4, 2.64, 31.73], [-10.1, 4.4, 53.01], [-9.52, 6.4, 51.31], [-6.69, 8.66, 51.33], [-3.24, 4.0, 50.49], [-6.05, 1.92, 50.4], [-8.28, 1.89, 49.74], [-5.48, 4.06, 49.73], [-8.26, 4.76, 49.36], [-5.51, 6.89, 49.43], [-8.31, 7.79, 48.42], [-0.09, 5.65, 48.38], [-7.78, 1.28, 47.6], [-5.02, 3.45, 47.6], [-7.19, 3.37, 46.81], [-4.44, 5.53, 46.8], [-7.23, 6.32, 46.15], [-9.97, 4.16, 46.15], [-7.25, 0.61, 45.47], [-10.0, 7.1, 45.47], [-6.68, 2.73, 44.68], [-3.94, 4.89, 44.68], [-6.12, 4.85, 43.88], [-8.86, 2.69, 43.88], [-6.14, 7.78, 43.21], [-8.89, 5.62, 43.21], [-6.17, 2.07, 42.53], [-3.42, 4.23, 42.53], [-5.6, 4.19, 41.74], [-8.35, 2.03, 41.74], [-5.03, 6.31, 40.94], [-7.78, 4.15, 40.94], [-10.55, 4.92, 40.27], [-7.8, 7.08, 40.27], [-5.08, 3.53, 39.59], [-7.83, 1.37, 39.59], [-4.51, 5.65, 38.79], [-7.26, 3.49, 38.79], [-9.44, 3.44, 38.0], [-6.69, 5.6, 38.0], [-9.47, 6.37, 37.33], [-6.72, 8.54, 37.33], [-3.97, 4.99, 36.66], [-6.73, 2.82, 36.68], [-8.92, 2.76, 35.92], [-6.12, 4.9, 35.87], [-8.27, 4.79, 34.98], [-5.52, 6.95, 34.95], [-8.31, 7.7, 34.04], [-0.09, 5.68, 33.66], [-8.42, 2.05, 33.91], [-5.52, 4.12, 33.79], [-7.64, 4.03, 33.03], [-5.02, 6.23, 32.88], [-7.05, 5.96, 32.33], [-9.76, 3.92, 31.87], [-8.74, 6.43, 30.48]], "largest_force_eV_per_A": 0.037}, "notes_on_the_results": {"warnings": ["Si₃Ge's bare levels, and so the dipole, are those of its partly filled plane, and may be far from a real surface's. So may the line-up, where the crystals hardly bond.", "The slab of RbDyO₂ carries a field, by which its levels are put 0.33 eV lower at the interface than in its middle. The values are less sure for that.", "Alone, the slab of RbDyO₂ has states deep in its gap, as a face that isn't fully reconstructed does. Its bare levels, the dipole and the work may therefore be far from a real surface's, and so may the line-up where the crystals hardly bond.", "The joined cell has rearranged, moving an atom of Rb in RbDyO₂ by 1.8 Å, and another search could end elsewhere.", "Alone, the slab of Si₃Ge has rearranged, moving an atom of Si by 1.3 Å. Its bare levels are that slab's, and the work is measured against it.", "Alone, the slab of RbDyO₂ has rearranged, moving an atom of Rb by 1.3 Å. Its bare levels are that slab's, and the work is measured against it."]}, "run_times": ["structure search with the learned potential PET-MAD and D3 (228 atoms): 951 s on 16 vCPUs (AMD EPYC).", "r²SCAN+rVV10 potentials and edges of a bulk crystal in our DFT code, 2 runs (4 atoms): 4 to 6 s each on 16 vCPUs (AMD EPYC).", "HSE06 band edges of a bulk crystal in our DFT code (4 atoms): 7 s on 16 vCPUs (AMD EPYC).", "HSE06 band edges of a bulk crystal in our DFT code (4 atoms): 16 s on 16 vCPUs (AMD EPYC).", "r²SCAN+rVV10 relaxation of a slab in our DFT code, 2 runs (228 atoms): 7,293 to 10,613 s each on 16 vCPUs (Intel Xeon).", "r²SCAN+rVV10 single point of a slab in our DFT code (228 atoms): 1,959 s on 60 vCPUs (Intel Xeon).", "r²SCAN+rVV10 relaxation of a slab in our DFT code, 2 runs (112 to 116 atoms): 146 to 175 s each on 16 vCPUs (AMD EPYC, Intel Xeon).", "r²SCAN+rVV10 single point of a slab in our DFT code, 2 runs (112 to 116 atoms): 86 to 132 s each on 16 vCPUs (AMD EPYC, Intel Xeon).", "r²SCAN+rVV10 single point of a slab in our DFT code, with no result as it stopped with an error, 2 runs: 1,076 to 1,189 s each on 16 vCPUs (Intel Xeon)."]}